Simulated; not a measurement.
{"series": "Paramagnetic pairs with an interstitial Li in wurtzite ZnO, at the charge +1", "what_changes": "its partner (a small v is a vacancy)", "about": "These values are gathered from the members' own records, and the series may have further members that aren't given here. A pair of members is compared in the methods that have both. The methods disagree on it if two put it in opposite orders, each by more than any stated margin, and it's otherwise too close to tell if one is within that margin. Signs are counted likewise. A percentage is null where the mean size is within the margin. Agreement between methods doesn't show that they're right.", "quantities": [{"quantity": "the principal hyperfine coupling of ¹⁷O, for the shell and along the axis where it's largest in HSE06, in MHz", "methods_and_checks": ["These are calculated by DFT in VASP, in HSE06, a dielectric-dependent PBE0, r²SCAN and PBEsol, all at HSE06's static structure, with no spin–orbit coupling. Even in the hybrids, a small isotropic part can be off by tens of per cent or more for that reason, as each record's tests on radicals show. Each cell has one k-point. For the same spin density a coupling goes as 1/S. Against measured couplings, HSE06's median error in size was 7% for nuclei other than transition-metal guests' own, which passed our check, and 39% for those, which missed it: d³ and d⁵ ions were too small, and the d⁷ and d⁸ ions of Co, Ni and Cu too large."], "members": [{"member": "Ag_Zn, S = 1/2", "HSE06": -84.0, "DD-PBE0": -82.3, "r²SCAN": -79.9, "PBEsol": -52.8}, {"member": "Cu_Zn, S = 1/2", "note": "the PAW file's error in its metal's a is large", "HSE06": -62.4, "DD-PBE0": -63.2, "r²SCAN": -73.0, "PBEsol": -65.8}, {"member": "N_O, S = 1/2", "HSE06": -24.8, "DD-PBE0": -24.9, "r²SCAN": -30.8, "PBEsol": -30.4}], "agreement": {"margin": 1.0, "all methods": {"on_each_member's_sign": {"agree": 3, "disagree": 0}, "on_each_pair's_order": {"agree": 2, "disagree": 1}}, "DD-PBE0 against HSE06": {"on_each_member's_sign": {"agree": 3, "disagree": 0}, "on_each_pair's_order": {"agree": 3, "disagree": 0}, "mean_difference": 0.267, "mean_absolute_difference_as_percent_of_the_mean_size": 1.5, "mean_absolute_difference_in_changes_between_members_as_percent_of_their_mean_size": 4.2}, "r²SCAN against HSE06": {"on_each_member's_sign": {"agree": 3, "disagree": 0}, "on_each_pair's_order": {"agree": 3, "disagree": 0}, "mean_difference": -4.17, "mean_absolute_difference_as_percent_of_the_mean_size": 12.1, "mean_absolute_difference_in_changes_between_members_as_percent_of_their_mean_size": 24.8}, "PBEsol against HSE06": {"on_each_member's_sign": {"agree": 3, "disagree": 0}, "on_each_pair's_order": {"agree": 2, "disagree": 1}, "mean_difference": 7.4, "mean_absolute_difference_as_percent_of_the_mean_size": 23.5, "mean_absolute_difference_in_changes_between_members_as_percent_of_their_mean_size": 62.2}}}, {"quantity": "the principal hyperfine coupling of ⁶⁷Zn, for the shell and along the axis where it's largest in HSE06, in MHz", "methods_and_checks": ["These are calculated by DFT in VASP, in HSE06, a dielectric-dependent PBE0, r²SCAN and PBEsol, all at HSE06's static structure, with no spin–orbit coupling. Even in the hybrids, a small isotropic part can be off by tens of per cent or more for that reason, as each record's tests on radicals show. Each cell has one k-point. For the same spin density a coupling goes as 1/S. Against measured couplings, HSE06's median error in size was 7% for nuclei other than transition-metal guests' own, which passed our check, and 39% for those, which missed it: d³ and d⁵ ions were too small, and the d⁷ and d⁸ ions of Co, Ni and Cu too large."], "members": [{"member": "Ag_Zn, S = 1/2", "HSE06": -12.9, "DD-PBE0": -12.8, "r²SCAN": -13.5, "PBEsol": -9.71}, {"member": "Cu_Zn, S = 1/2", "note": "the PAW file's error in its metal's a is large", "HSE06": -2.39, "DD-PBE0": -2.47, "r²SCAN": -3.75, "PBEsol": -4.55}, {"member": "N_O, S = 1/2", "note": "The a of Zn is rough here, as it leaves out the core's polarisation. VASP's term for that is 48% of it in PBEsol.", "HSE06": -25.7, "DD-PBE0": -25.5, "r²SCAN": -27.0, "PBEsol": -22.6}], "agreement": {"margin": 1.0, "all methods": {"on_each_member's_sign": {"agree": 3, "disagree": 0}, "on_each_pair's_order": {"agree": 3, "disagree": 0}}, "DD-PBE0 against HSE06": {"on_each_member's_sign": {"agree": 3, "disagree": 0}, "on_each_pair's_order": {"agree": 3, "disagree": 0}, "mean_difference": 0.0733, "mean_absolute_difference_as_percent_of_the_mean_size": 0.9, "mean_absolute_difference_in_changes_between_members_as_percent_of_their_mean_size": 1.2}, "r²SCAN against HSE06": {"on_each_member's_sign": {"agree": 3, "disagree": 0}, "on_each_pair's_order": {"agree": 3, "disagree": 0}, "mean_difference": -1.09, "mean_absolute_difference_as_percent_of_the_mean_size": 8.0, "mean_absolute_difference_in_changes_between_members_as_percent_of_their_mean_size": 3.3}, "PBEsol against HSE06": {"on_each_member's_sign": {"agree": 3, "disagree": 0}, "on_each_pair's_order": {"agree": 3, "disagree": 0}, "mean_difference": 1.38, "mean_absolute_difference_as_percent_of_the_mean_size": 20.6, "mean_absolute_difference_in_changes_between_members_as_percent_of_their_mean_size": 23.0}}}]}